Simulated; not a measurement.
{"material": "Pm-3m ScAl₃(100) on F-43m SiC(110)", "family": "metals on semiconductors and insulators", "design": {"substrate": "SiC", "film": "ScAl3", "fit": 1}, "method": "One abrupt interface between two stoichiometric slabs in vacuum, at 0 K, with the film strained to the substrate. Each crystal was relaxed beforehand in r²SCAN+rVV10 in VASP. The learned potential PET-MAD ranked its faces and endings, and with D3 chose the arrangement, and but for a ferromagnet set the film's thinning and inner displacements and each slab's far face, which DFT holds as they are. r²SCAN+rVV10 in our DFT code (PAW, 480 eV, dipole correction) relaxed up to 6 Å on each side of the interface, and the same atoms of each slab alone, for up to three pairs of endings. The values are those of the pair with the highest work of separation less what its two cuts cost in the potential. Band edges are those of the unstrained bulk crystals in HSE06, plus any spin–orbit shift from r²SCAN in VASP, lined up by the atoms' potentials in each slab's middle, and followed to the interface along any field there.", "check_against_measurements": {"summary": "The barriers were compared with published measurements on 249 pairs, whatever face was measured and with a pair's two barriers related by its measured gap, and were 0.45 eV off for electrons and 0.53 for holes (root mean square), with the largest misses on wide gaps. Their differences between two substrates under one metal beat predicting none, though for electrons only narrowly without the gaps of over 5 eV, but those between two metals on one substrate didn't: they were 0.44 eV off against 0.38, though 70% of those measured at 0.2 eV or more had the right sign. The works were compared with those of 62 pairs, mostly from liquid drops on ceramics or glass and then raised by 28% (the median by which the solid metals' calculated surface energies exceed their liquids' measured surface tensions), and were 0.76 J/m² too high on average, most of all on nitrides, SiC and diamond, and their differences were worse than predicting none (1.04 against 0.54 J/m²). The dipole is unchecked. Where two metals' barriers were calculated to differ by 0.65 eV or more, the measured difference was typically a third of that, so a ranking of metals is the calculation's, and may not hold in real contacts. The 25 electron barriers that were calculated at 0.6 eV or less, with 1.5 eV or more for holes, were 0.5 eV too low on average. About a fifth of the library was added after this comparison: most of its magnets, ordered alloys and semimetals, every crystal of over 24 atoms, and those with Pr, Nd or a noble gas. Eleven electron barriers with those metals, seven of them Cr's, were then 0.77 eV off, or 0.43 without Cr on BN, which was 2.2 eV too low. Three more were stopped unfinished.", "properties": {"electron barrier": {"bar": "missed, with an error in a change of substrate of 0.63 eV, against a bar of 0.40 and 1.31 for predicting no change", "least_change_taken_as_resolved": "0.65 eV"}, "hole barrier": {"bar": "missed, with an error in a change of substrate of 0.80 eV, against a bar of 0.40 and 1.71 for predicting no change", "least_change_taken_as_resolved": "0.8 eV"}}, "failed": {"a barrier's change between two metals on one substrate": "an error of 0.44 eV, against a bar of 0.40 and 0.38 for predicting no change", "work of separation": "an error in a change of 1.04 J/m², against a bar of 0.45 and 0.54 for predicting no change"}}, "known_limit": "Against measurements of liquid metals on crystals with a gap, this method's works of separation did worse than predicting no change. They are those of ideal, clean faces, and can be many times the measured ones, above all on diamond, SiC and nitrides. Where a line on other endings gives only their values, their warnings weren't printed. Such an ending may have a field, charge in its bands, next to no gap or rearranged atoms, as about half of those in a test of junctions did. Our DFT code often warns that a k-mesh, which is shifted off Γ, lacks the crystal's symmetry. For 107 bulk crystals with that warning, the HSE06 gaps were within 0.1 eV of VASP's. Its effect on the slabs is untested.", "warnings": ["Nothing tests whether the two crystals would react, or whether this interface could be grown. Other faces, endings or oxygen contents can give very different values."], "caution": "Some of these results are doubtful; see the notes after them.", "substrate": {"formula": "SiC", "space_group": "F-43m", "lattice_lengths_A": [4.35, 4.35, 4.35], "face": "(110)", "cells_in_the_ending": 1, "outer_planes_before_relaxing": "SiC, SiC at 1.5 Å", "hse06_gap_eV": 2.22, "spin_orbit_coupling_included": false, "bare_ionisation_energy_eV": 6.72, "bare_electron_affinity_eV": 4.49}, "film": {"formula": "ScAl3", "space_group": "Pm-3m", "lattice_lengths_A": [4.079, 4.079, 4.079], "face": "(100)", "cells_in_the_ending": 1, "outer_planes_before_relaxing": "Al₂, ScAl at 2.0 Å", "bare_work_function_eV": 4.38}, "fit": "5 cells of ScAl₃(100) on 6 of SiC(110), with [02-1] along [001], in 80.3 Å² and 204 atoms; the film is strained by +1.2% and −4.6% in the plane and +1.2% along its normal", "values": {"electron_barrier_eV": 0.51, "hole_barrier_eV": 1.72, "work_of_separation_J_per_m2": 2.77, "shortest_distance_across_A": 2.0, "interface_dipole_eV": -0.62}, "standard_errors": {"work_of_separation_J_per_m2": 0.01, "electron_barrier_eV": 0.01, "hole_barrier_eV": 0.01, "interface_dipole_eV": 0.33, "shortest_distance_across_A": 0.04}, "definitions": {"electron_barrier_eV": "The substrate's conduction edge less the Fermi level.", "hole_barrier_eV": "The Fermi level less the substrate's valence edge.", "work_of_separation_J_per_m2": "The energy to part the interface into two relaxed slabs, with the film still strained.", "shortest_distance_across_A": "The shortest distance between an atom of the substrate and one of the film.", "interface_dipole_eV": "How far joining raises the film's levels against the substrate's, from where a common vacuum level puts them.", "standard_errors": "Rough allowances for tied endings, a field in a slab or charge in r²SCAN's bands. They aren't statistical, and leave out the method's own error."}, "search": ["the learned potential PET-MAD, with D3's dispersion, relaxed 32 placings of 2 pairs of endings, and has a work of separation of 2.82 J/m² for this one", "SiC ends, before relaxing and in one cell of its face, in SiC, SiC at 1.5 Å", "ScAl₃ ends, before relaxing and in one cell of its face, in Al₂, ScAl at 2.0 Å"], "other_endings": ["in the same DFT with ScAl₃ ending in ScAl, Al₂ at 2.0 Å, which ranks 0.01 J/m² behind: electron barrier 0.49 eV, hole barrier 1.74 eV, dipole −1.28 eV and work of separation 2.75 J/m²", "another pair of endings ties with the first, in this ranking or in the potential's alone, so its values could have come first"], "bonding": "shortest distance across 2.00 Å (Al–C, the film's atom first); contacts within 1.17 times their covalent radii and 0.7 Å of both atoms' shortest: Al–C 7.5 per nm² at 2.00–2.23 Å, Al–Si 8.7 per nm² at 2.41–2.68 Å", "structure": {"cell_A": [[0.0, 8.701, 0.0], [-9.228, 0.0, 0.0], [0.0, 0.0, 43.2]], "symbols": "Si C Si C Si C Si C Si C Si C Si C Si C Si C Si C Si C Si C Si C Si C Si C Si C Si C Si C Si C Si C Si C Si C Si C Si C Si C Si C Si C Si C Si C Si C Si C Si C Si C Si C Si C Si C Si C Si C Si C Si C Si C Si C Si C Si C Si C Si C Si C Si C Si C Si C Si C Si C Si C Si C Si C Si C Si C Si C Si C Si C Si C Si C Si C Si C Si C Si C Si C Si C Si C Si C Si C Si C Sc Al Al Al Sc Al Al Al Sc Al Al Al Sc Al Al Al Sc Al Al Al Sc Al Al Al Sc Al Al Al Sc Al Al Al Sc Al Al Al Sc Al Al Al Sc Al Al Al Sc Al Al Al Sc Al Al Al Sc Al Al Al Sc Al Al Al", "substrate_atoms": 144, "positions_from_the_learned_potential_A": [[-4.62, 1.95, 7.24], [-6.15, 1.13, 7.0], [-6.15, 0.0, 8.47], [-4.62, 3.29, 8.5], [-4.62, 2.17, 10.08], [-6.15, 1.08, 10.05], [-6.15, 0.0, 11.59], [-4.62, 3.27, 11.59], [-4.61, 2.18, 13.13], [-6.15, 1.09, 13.13], [-6.15, 0.0, 14.67], [-4.61, 3.26, 14.67], [-4.61, 2.18, 16.2], [-6.15, 1.09, 16.2], [-6.15, 0.0, 17.74], [-4.61, 3.26, 17.74], [-4.61, 2.17, 19.27], [-6.15, 1.09, 19.27], [-6.16, 8.7, 20.79], [-4.61, 3.26, 20.8], [-4.63, 2.18, 22.34], [-6.16, 1.1, 22.32], [-6.03, 8.66, 23.77], [-4.74, 3.25, 23.88], [-4.62, 6.3, 7.24], [-6.15, 5.48, 7.0], [-6.15, 4.35, 8.47], [-4.62, 7.64, 8.5], [-4.62, 6.52, 10.08], [-6.15, 5.43, 10.05], [-6.15, 4.35, 11.59], [-4.62, 7.62, 11.59], [-4.61, 6.53, 13.13], [-6.15, 5.44, 13.13], [-6.15, 4.35, 14.67], [-4.61, 7.61, 14.67], [-4.61, 6.53, 16.2], [-6.15, 5.44, 16.2], [-6.15, 4.35, 17.74], [-4.61, 7.61, 17.74], [-4.61, 6.53, 19.28], [-6.15, 5.44, 19.27], [-6.15, 4.34, 20.8], [-4.62, 7.62, 20.81], [-4.61, 6.53, 22.35], [-6.15, 5.45, 22.31], [-6.26, 4.35, 23.81], [-4.52, 7.62, 23.83], [-1.54, 1.95, 7.24], [-3.08, 1.13, 7.0], [-3.08, 0.0, 8.47], [-1.54, 3.29, 8.5], [-1.54, 2.17, 10.08], [-3.08, 1.08, 10.05], [-3.08, 0.0, 11.59], [-1.54, 3.27, 11.59], [-1.54, 2.18, 13.13], [-3.08, 1.09, 13.13], [-3.08, 0.0, 14.67], [-1.54, 3.26, 14.67], [-1.54, 2.18, 16.2], [-3.08, 1.09, 16.2], [-3.08, 0.0, 17.74], [-1.54, 3.26, 17.74], [-1.53, 2.18, 19.29], [-3.07, 1.09, 19.27], [-3.08, 0.01, 20.8], [-1.52, 3.26, 20.84], [-1.53, 2.19, 22.42], [-3.06, 1.12, 22.34], [-2.99, 8.68, 23.81], [-1.6, 3.33, 23.91], [-1.54, 6.3, 7.24], [-3.08, 5.48, 7.0], [-3.08, 4.35, 8.47], [-1.54, 7.64, 8.5], [-1.54, 6.52, 10.08], [-3.08, 5.43, 10.05], [-3.08, 4.35, 11.59], [-1.54, 7.62, 11.59], [-1.54, 6.53, 13.13], [-3.08, 5.44, 13.13], [-3.08, 4.35, 14.67], [-1.54, 7.61, 14.67], [-1.54, 6.53, 16.2], [-3.08, 5.44, 16.2], [-3.08, 4.35, 17.74], [-1.54, 7.61, 17.74], [-1.54, 6.52, 19.27], [-3.08, 5.44, 19.27], [-3.07, 4.34, 20.79], [-1.55, 7.61, 20.81], [-1.54, 6.51, 22.34], [-3.09, 5.44, 22.31], [-3.18, 4.32, 23.78], [-1.49, 7.54, 23.85], [-7.69, 1.95, 7.24], [-0.0, 1.13, 7.0], [-0.0, 0.0, 8.47], [-7.69, 3.29, 8.5], [-7.69, 2.17, 10.08], [-0.0, 1.08, 10.05], [-0.0, 0.0, 11.59], [-7.69, 3.27, 11.59], [-7.69, 2.18, 13.13], [0.0, 1.09, 13.13], [-9.23, 0.0, 14.67], [-7.69, 3.26, 14.67], [-7.69, 2.18, 16.2], [-9.23, 1.09, 16.2], [-9.23, 0.0, 17.74], [-7.69, 3.26, 17.74], [-7.69, 2.17, 19.28], [-0.0, 1.09, 19.28], [-0.01, 8.7, 20.82], [-7.69, 3.25, 20.82], [-7.71, 2.16, 22.37], [-0.0, 1.07, 22.38], [-9.18, 8.6, 23.88], [-7.77, 3.26, 23.87], [-7.69, 6.3, 7.24], [-0.0, 5.48, 7.0], [-0.0, 4.35, 8.47], [-7.69, 7.64, 8.5], [-7.69, 6.52, 10.08], [-0.0, 5.43, 10.05], [-0.0, 4.35, 11.59], [-7.69, 7.62, 11.59], [-7.69, 6.53, 13.13], [0.0, 5.44, 13.13], [-9.23, 4.35, 14.67], [-7.69, 7.61, 14.67], [-7.69, 6.53, 16.2], [-9.23, 5.44, 16.2], [-9.23, 4.35, 17.74], [-7.69, 7.61, 17.74], [-7.69, 6.53, 19.28], [-9.23, 5.44, 19.28], [-9.22, 4.35, 20.82], [-7.7, 7.62, 20.82], [-7.67, 6.54, 22.37], [-9.21, 5.46, 22.35], [-0.04, 4.36, 23.87], [-7.58, 7.58, 23.97], [-2.0, 8.23, 36.19], [-8.46, 7.37, 36.2], [-0.15, 0.41, 34.16], [-1.07, 6.49, 34.16], [-2.0, 8.23, 32.07], [-8.46, 7.36, 32.07], [-0.16, 0.39, 30.05], [-1.05, 6.44, 29.98], [-2.0, 8.17, 28.06], [-8.47, 7.4, 27.93], [-0.2, 0.54, 26.19], [-1.31, 6.62, 25.66], [-7.54, 1.27, 36.19], [-4.77, 0.41, 36.2], [-5.69, 2.15, 34.16], [-6.61, 8.23, 34.16], [-7.53, 1.27, 32.07], [-4.77, 0.4, 32.07], [-5.68, 2.16, 30.02], [-6.62, 8.21, 30.04], [-7.54, 1.34, 28.11], [-4.77, 0.38, 27.97], [-5.25, 2.04, 25.51], [-6.71, 8.5, 26.1], [-0.15, 4.75, 36.19], [-6.61, 3.89, 36.2], [-7.54, 5.63, 34.16], [-8.46, 3.01, 34.16], [-0.15, 4.75, 32.07], [-6.61, 3.88, 32.07], [-7.54, 5.61, 29.98], [-8.49, 3.06, 30.01], [-0.05, 4.79, 27.75], [-6.55, 3.88, 27.85], [-7.33, 5.99, 25.49], [-8.04, 2.77, 25.78], [-5.69, 6.49, 36.19], [-2.92, 5.63, 36.2], [-3.85, 7.37, 34.16], [-4.77, 4.75, 34.16], [-5.69, 6.49, 32.07], [-2.92, 5.62, 32.07], [-3.86, 7.34, 30.0], [-4.76, 4.75, 30.0], [-5.74, 6.5, 27.95], [-2.91, 5.58, 27.86], [-4.17, 7.29, 25.79], [-4.62, 4.67, 25.88], [-3.85, 3.01, 36.19], [-1.07, 2.15, 36.2], [-2.0, 3.89, 34.16], [-2.92, 1.27, 34.16], [-3.84, 3.01, 32.07], [-1.07, 2.14, 32.07], [-2.0, 3.91, 29.99], [-2.91, 1.27, 30.04], [-3.85, 2.96, 27.98], [-1.08, 2.17, 28.05], [-1.88, 3.66, 25.88], [-2.87, 1.1, 26.05]], "relaxed_positions_A": [[-4.62, 1.95, 7.24], [-6.15, 1.13, 7.0], [-6.15, 0.0, 8.47], [-4.62, 3.29, 8.5], [-4.62, 2.17, 10.08], [-6.15, 1.08, 10.05], [-6.15, 0.0, 11.59], [-4.62, 3.27, 11.59], [-4.61, 2.18, 13.13], [-6.15, 1.09, 13.13], [-6.15, 0.0, 14.67], [-4.61, 3.26, 14.67], [-4.61, 2.18, 16.2], [-6.15, 1.09, 16.2], [-6.15, 0.0, 17.74], [-4.61, 3.26, 17.74], [-4.62, 2.17, 19.28], [-6.16, 1.09, 19.27], [-6.16, 8.7, 20.8], [-4.62, 3.26, 20.81], [-4.64, 2.18, 22.36], [-6.16, 1.1, 22.33], [-6.02, 8.66, 23.8], [-4.76, 3.25, 23.9], [-4.62, 6.3, 7.24], [-6.15, 5.48, 7.0], [-6.15, 4.35, 8.47], [-4.62, 7.64, 8.5], [-4.62, 6.52, 10.08], [-6.15, 5.43, 10.05], [-6.15, 4.35, 11.59], [-4.62, 7.62, 11.59], [-4.61, 6.53, 13.13], [-6.15, 5.44, 13.13], [-6.15, 4.35, 14.67], [-4.61, 7.61, 14.67], [-4.61, 6.53, 16.2], [-6.15, 5.44, 16.2], [-6.15, 4.35, 17.74], [-4.61, 7.61, 17.74], [-4.62, 6.53, 19.28], [-6.16, 5.44, 19.28], [-6.16, 4.34, 20.81], [-4.62, 7.62, 20.82], [-4.6, 6.52, 22.35], [-6.16, 5.45, 22.32], [-6.28, 4.36, 23.84], [-4.51, 7.62, 23.84], [-1.54, 1.95, 7.24], [-3.08, 1.13, 7.0], [-3.08, 0.0, 8.47], [-1.54, 3.29, 8.5], [-1.54, 2.17, 10.08], [-3.08, 1.08, 10.05], [-3.08, 0.0, 11.59], [-1.54, 3.27, 11.59], [-1.54, 2.18, 13.13], [-3.08, 1.09, 13.13], [-3.08, 0.0, 14.67], [-1.54, 3.26, 14.67], [-1.54, 2.18, 16.2], [-3.08, 1.09, 16.2], [-3.08, 0.0, 17.74], [-1.54, 3.26, 17.74], [-1.54, 2.18, 19.29], [-3.08, 1.09, 19.28], [-3.08, 0.01, 20.81], [-1.53, 3.26, 20.84], [-1.54, 2.19, 22.42], [-3.07, 1.12, 22.34], [-2.99, 8.69, 23.83], [-1.61, 3.35, 23.92], [-1.54, 6.3, 7.24], [-3.08, 5.48, 7.0], [-3.08, 4.35, 8.47], [-1.54, 7.64, 8.5], [-1.54, 6.52, 10.08], [-3.08, 5.43, 10.05], [-3.08, 4.35, 11.59], [-1.54, 7.62, 11.59], [-1.54, 6.53, 13.13], [-3.08, 5.44, 13.13], [-3.08, 4.35, 14.67], [-1.54, 7.61, 14.67], [-1.54, 6.53, 16.2], [-3.08, 5.44, 16.2], [-3.08, 4.35, 17.74], [-1.54, 7.61, 17.74], [-1.54, 6.53, 19.28], [-3.08, 5.43, 19.28], [-3.08, 4.33, 20.81], [-1.55, 7.61, 20.81], [-1.55, 6.5, 22.34], [-3.1, 5.43, 22.32], [-3.19, 4.34, 23.82], [-1.5, 7.53, 23.85], [-7.69, 1.95, 7.24], [-0.0, 1.13, 7.0], [-0.0, 0.0, 8.47], [-7.69, 3.29, 8.5], [-7.69, 2.17, 10.08], [-0.0, 1.08, 10.05], [-0.0, 0.0, 11.59], [-7.69, 3.27, 11.59], [-7.69, 2.18, 13.13], [0.0, 1.09, 13.13], [-9.23, 0.0, 14.67], [-7.69, 3.26, 14.67], [-7.69, 2.18, 16.2], [-9.23, 1.09, 16.2], [-9.23, 0.0, 17.74], [-7.69, 3.26, 17.74], [-7.69, 2.17, 19.29], [-0.0, 1.09, 19.29], [-0.02, 8.7, 20.83], [-7.69, 3.25, 20.83], [-7.72, 2.15, 22.39], [-0.01, 1.07, 22.39], [-9.2, 8.6, 23.89], [-7.79, 3.25, 23.89], [-7.69, 6.3, 7.24], [-0.0, 5.48, 7.0], [-0.0, 4.35, 8.47], [-7.69, 7.64, 8.5], [-7.69, 6.52, 10.08], [-0.0, 5.43, 10.05], [-0.0, 4.35, 11.59], [-7.69, 7.62, 11.59], [-7.69, 6.53, 13.13], [0.0, 5.44, 13.13], [-9.23, 4.35, 14.67], [-7.69, 7.61, 14.67], [-7.69, 6.53, 16.2], [-9.23, 5.44, 16.2], [-9.23, 4.35, 17.74], [-7.69, 7.61, 17.74], [-7.69, 6.53, 19.29], [-9.23, 5.44, 19.29], [-9.22, 4.35, 20.83], [-7.7, 7.62, 20.83], [-7.67, 6.54, 22.38], [-9.22, 5.47, 22.36], [-0.06, 4.36, 23.87], [-7.58, 7.58, 23.99], [-1.97, 8.24, 36.22], [-8.43, 7.37, 36.23], [-0.13, 0.41, 34.18], [-1.05, 6.5, 34.18], [-1.97, 8.23, 32.1], [-8.43, 7.36, 32.09], [-0.13, 0.4, 30.08], [-1.02, 6.46, 30.01], [-1.97, 8.17, 28.08], [-8.42, 7.4, 27.96], [-0.17, 0.52, 26.21], [-1.32, 6.65, 25.67], [-7.51, 1.28, 36.22], [-4.74, 0.41, 36.23], [-5.66, 2.15, 34.18], [-6.58, 8.24, 34.18], [-7.51, 1.27, 32.1], [-4.74, 0.4, 32.09], [-5.65, 2.17, 30.04], [-6.58, 8.23, 30.06], [-7.51, 1.33, 28.14], [-4.72, 0.4, 27.96], [-5.24, 2.07, 25.57], [-6.68, 8.52, 26.13], [-0.13, 4.76, 36.22], [-6.58, 3.89, 36.23], [-7.51, 5.63, 34.18], [-8.43, 3.02, 34.18], [-0.12, 4.75, 32.1], [-6.58, 3.88, 32.09], [-7.51, 5.61, 29.99], [-8.45, 3.06, 30.03], [-0.05, 4.79, 27.77], [-6.53, 3.88, 27.83], [-7.3, 6.01, 25.54], [-8.08, 2.8, 25.82], [-5.66, 6.5, 36.22], [-2.89, 5.63, 36.23], [-3.82, 7.37, 34.18], [-4.74, 4.76, 34.18], [-5.66, 6.49, 32.1], [-2.89, 5.62, 32.09], [-3.82, 7.35, 30.03], [-4.72, 4.76, 30.03], [-5.69, 6.51, 27.99], [-2.88, 5.59, 27.92], [-4.18, 7.3, 25.8], [-4.58, 4.7, 25.94], [-3.82, 3.02, 36.22], [-1.05, 2.15, 36.23], [-1.97, 3.89, 34.18], [-2.89, 1.28, 34.18], [-3.81, 3.01, 32.1], [-1.05, 2.14, 32.09], [-1.96, 3.9, 30.02], [-2.89, 1.27, 30.06], [-3.8, 2.98, 28.01], [-1.05, 2.17, 28.04], [-1.88, 3.68, 25.91], [-2.83, 1.1, 26.05]], "largest_force_eV_per_A": 0.021}, "notes_on_the_results": {"warnings": ["Alone, the slab of SiC has states deep in its gap, as a face that isn't fully reconstructed does. Its bare levels, the dipole and the work may therefore be far from a real surface's."]}, "run_times": ["structure search with the learned potential PET-MAD and D3 (204 atoms): 469 s on 16 vCPUs (AMD EPYC).", "r²SCAN+rVV10 potentials and edges of a bulk crystal in our DFT code (2 atoms): 6 s on 16 vCPUs (Intel Xeon).", "HSE06 band edges of a bulk crystal in our DFT code (2 atoms): 8 s on 16 vCPUs (Intel Xeon).", "r²SCAN+rVV10 relaxation of a slab in our DFT code, 5 runs (60 to 204 atoms): 16 to 239 s each on 16 vCPUs (AMD EPYC, Intel Xeon).", "r²SCAN+rVV10 single point of a slab in our DFT code, 5 runs (60 to 204 atoms): 12 to 254 s each on 16 vCPUs (AMD EPYC, Intel Xeon)."]}